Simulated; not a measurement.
{"series": "Single impacts of Ar at 25 eV on Si(111), with one Cl on each top Si atom, along the normal", "what_changes": "the aim", "about": "These values are gathered from the members' own records, and the series may have further members that aren't given here. A pair of members is compared in the methods that have both. The methods disagree on it if two put it in opposite orders, each by more than any stated margin, and it's otherwise too close to tell if one is within that margin. Signs are counted likewise. A percentage is null where the mean size is within the margin. Agreement between methods doesn't show that they're right.", "quantities": [{"quantity": "the share of its energy that the projectile takes away, in %", "methods_and_checks": ["Each value is from one trajectory of a neutral atom into a slab at rest, by Born–Oppenheimer dynamics in VASP in the functional that is named. It hasn't been checked against measurements. The periodic cells are small, which can change what leaves and the damage. Such cells were tested against much larger ones with Ar, on a learned potential. Where either cell lost an atom off its top, both lost as many in about 70%. The counts of broken bonds differed by 28% of their mean. Bonds are judged by distance."], "members": [{"member": "a point 0.1 Å from the highest Si atom", "note": "In r²SCAN: The Ar is reflected, and keeps 0.95 eV (3.8% of its energy). Nothing else leaves within 536 fs. Once relaxed, atoms of the slab that have moved by over 1 Å: 2 Si and 1 Cl (the deepest began 7.0 Å beneath the host's top). The furthest move is 5.50 Å. Bonds between its remaining atoms that are broken: 4 Si–Si and 1 Si–Cl. New ones: 5 Si–Si and 1 Si–Cl (2.11 to 2.75 Å).", "r²SCAN": 3.8}, {"member": "point 1 of an evenly scattered sequence", "note": "In r²SCAN: The Ar is reflected, and keeps 2.56 eV (10.2% of its energy). Nothing else leaves within 702 fs. No bond is left broken or new. Its own record lists a doubt.", "r²SCAN": 10.2}]}, {"quantity": "the projectile's greatest depth beneath the host's highest atom, in Å", "methods_and_checks": ["Each value is from one trajectory of a neutral atom into a slab at rest, by Born–Oppenheimer dynamics in VASP in the functional that is named. It hasn't been checked against measurements."], "members": [{"member": "a point 0.1 Å from the highest Si atom", "r²SCAN": -3.23}, {"member": "point 1 of an evenly scattered sequence", "note": "Its own record lists a doubt.", "r²SCAN": -0.58}]}, {"quantity": "the greatest kinetic energy of any of the slab's atoms, in eV", "methods_and_checks": ["Each value is from one trajectory of a neutral atom into a slab at rest, by Born–Oppenheimer dynamics in VASP in the functional that is named. It hasn't been checked against measurements."], "members": [{"member": "a point 0.1 Å from the highest Si atom", "r²SCAN": 16.85}, {"member": "point 1 of an evenly scattered sequence", "note": "Its own record lists a doubt.", "r²SCAN": 5.96}]}, {"quantity": "the potential energy at the step with the greatest force on the projectile, in eV", "methods_and_checks": ["Single points in VASP on structures from one r²SCAN trajectory for each member, counted from the slab at rest and the projectile far away. All the methods share those structures, and what an impact leaves is partly chance, so their agreement doesn't make a jump between members a trend. No such energy has been checked against a measurement."], "members": [{"member": "a point 0.1 Å from the highest Si atom", "r²SCAN": 13.63, "r²SCAN+rVV10": 13.52, "PBEsol": 12.87, "RPBE": 13.7}, {"member": "point 1 of an evenly scattered sequence", "note": "Its own record lists a doubt.", "r²SCAN": 13.15, "r²SCAN+rVV10": 12.92, "PBEsol": 12.03, "RPBE": 13.69}], "agreement": {"margin": 0.2, "all methods": {"on_each_member's_sign": {"agree": 2, "disagree": 0}, "on_each_pair's_order": {"agree": 0, "disagree": 0, "too_close_to_tell": 1}}, "r²SCAN+rVV10 against r²SCAN": {"on_each_member's_sign": {"agree": 2, "disagree": 0}, "on_each_pair's_order": {"agree": 1, "disagree": 0}, "mean_difference": -0.17, "mean_absolute_difference_as_percent_of_the_mean_size": 1.3, "mean_absolute_difference_in_changes_between_members_as_percent_of_their_mean_size": 25.0}, "PBEsol against r²SCAN": {"on_each_member's_sign": {"agree": 2, "disagree": 0}, "on_each_pair's_order": {"agree": 1, "disagree": 0}, "mean_difference": -0.94, "mean_absolute_difference_as_percent_of_the_mean_size": 7.0, "mean_absolute_difference_in_changes_between_members_as_percent_of_their_mean_size": 75.0}, "RPBE against r²SCAN": {"on_each_member's_sign": {"agree": 2, "disagree": 0}, "on_each_pair's_order": {"agree": 0, "disagree": 0, "too_close_to_tell": 1}, "mean_difference": 0.305, "mean_absolute_difference_as_percent_of_the_mean_size": 2.3, "mean_absolute_difference_in_changes_between_members_as_percent_of_their_mean_size": 97.9}}}]}